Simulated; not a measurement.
{"formula": "Hf2In", "space_group": "I4/mmm", "property": "Bader charges", "method": {"name": "r²SCAN, with Bader's analysis of the density", "program": "our DFT code", "known_error": "In our tests on over 100 crystals, our DFT code's and VASP's mean charges of an element differed by 0.01 e in the median, and by about 0.3 e at most, in perchlorates, where our DFT code's match a calculation with all the electrons."}, "notes": ["A Bader charge is not an oxidation state: in a salt it's usually smaller, and in an alloy it also counts how the atoms share the space.", "Our own script averages the atoms' charges, and gives any maximum of the density on a bond between two like atoms of a non-metal or metalloid to those atoms.", "Electrons between the atoms, as in an electride, count as an atom's unless the density has a maximum there.", "The values leave out spin–orbit coupling."], "values": {"mean_charges_e": {"Hf": 0.48, "In": -0.83}, "mean_basin_volumes_Å3": {"Hf": 19.8, "In": 25.8}, "electrons_outside_the_atoms_per_formula_unit": 0.12}, "structure": {"cell": {"a": 3.091, "c": 13.8}, "sites": [["Hf", "4e", 0, 0, 0.329], ["In", "2a", 0, 0, 0]], "relaxed_in": "r²SCAN", "starting_structure": "a guess, made by putting other elements into another crystal's structure, and relaxing or resizing it with learned potentials"}, "ground_state": {"method": "r²SCAN", "program": "our DFT code", "energy_above_hull_meV_per_atom": 0, "magnetic_order": "none"}, "notes_on_the_results": {"notes": ["The density has maxima away from the nuclei, whose 0.12 electrons per formula unit belong to no atom."]}, "run_times": {"this_property": ["Our DFT code, r²SCAN single point with Bader charges (3 atoms, 3,087 k-points): 24 s on 4 vCPUs (AMD EPYC)."]}}